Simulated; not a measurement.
{"formula": "Zr3MnSi2", "space_group": "Pnma", "property": "orbital make-up of the electronic states", "method": {"name": "r²SCAN, with Löwdin's projections of the states", "program": "our DFT code", "known_error": "In our tests on 61 crystals, our DFT code and VASP agreed within 0.05 eV on a centre and 1 point on a share nine times in ten, but another choice of orbitals often changes a share by 10 to 60% of itself, and typically moves a centre by 0.1 eV, or by 0.3 for an early metal's d and 0.7 for a metal's p."}, "notes": ["Our DFT code projects the states on free atoms' orbitals, made orthogonal by Löwdin's method, and our own script averages over energy, so counts and shares are approximate.", "A shell's centre is the mean energy of the middle 80% of its filled states, over all its element's atoms, and its marks are the means around their 10% and 90% points. Its count includes its share of the bonds, so a formally empty shell has one too.", "Energies are from the Fermi level, and states are counted down to −12 eV, or −17 for Zr 4d and Si 3p. A shell may have gaps between its marks, so its centre is a mean and needn't be a level. Weight in a distant band can pull a mark far out, and the centre too.", "Densities of states are of both spins, and are converged to about 5%, except beside narrow peaks and in dips. Those at the Fermi level are averaged over about 0.1 eV, so beside a steep edge they take in its tail.", "The rest of the states lies in shells that aren't named, such as most elements' outer s, or in no orbital, as between the atoms. Most metals' empty p shells aren't projected on, so their neighbours' counts and shares take in part of that weight.", "The remaining notes are on the crystal's structure and ground state.", "r²SCAN can give a metal moments that are too large, or that the real one lacks, and can choose the wrong order."], "caution": "The crystal's structure or ground state is in some doubt; see the notes after the results.", "structure": {"cell": {"a": 10.816, "b": 4.049, "c": 9.866}, "sites": [["Zr", "4c", 0.0433, 0.25, 0.1363], ["Zr", "4c", 0.2263, 0.25, 0.8182], ["Zr", "4c", 0.3424, 0.25, 0.103], ["Mn", "4c", 0.1012, 0.25, 0.427], ["Si", "4c", 0.3215, 0.25, 0.5125], ["Si", "4c", 0.4912, 0.25, 0.8307]], "relaxed_in": "r²SCAN", "starting_structure": "a guess, made by putting other elements into a known structure and scaling its cell"}, "values": {"filled_shells": {"Zr 4d": {"electrons_per_atom": 3.2, "centre_eV": -2.0, "lower_mark_eV": -5.5, "upper_mark_eV": -0.4}, "Mn 3d": {"electrons_per_atom": 5.7, "centre_eV": -2.66, "lower_mark_eV": -4.3, "upper_mark_eV": -0.8}, "Si 3p": {"electrons_per_atom": 3.1, "centre_eV": -3.05, "lower_mark_eV": -4.8, "upper_mark_eV": -1.3}}, "states_at_the_fermi_level_per_eV_per_atom": 0.56, "mean_states_per_eV_per_atom_in_ranges_from_the_fermi_level": {"−1.5 to 0 eV": 0.77, "−0.3 to 0 eV": 0.57, "0 to 0.3 eV": 0.59, "0 to 1.5 eV": 0.62}, "shares_at_the_fermi_level_percent": {"Zr 4d": 63, "Mn 3d": 21, "Si 3p": 8, "the rest": 8}, "states_at_the_fermi_level_per_eV_per_atom_of_its_element": {"Zr 4d": 0.7, "Mn 3d": 0.71, "Si 3p": 0.14}}, "ground_state": {"method": "r²SCAN", "program": "our DFT code", "energy_above_hull_meV_per_atom": 123, "magnetic_order": "antiferromagnetic"}, "notes_on_the_results": {"notes": ["Within 1.5 eV of the Fermi level the density of states, per eV and atom and averaged over about 0.1 eV, is highest (1.07) at −1.10 eV. Within 1.5 eV of the Fermi level it is lowest (0.49) at +1.05 eV.", "The remaining notes are on the crystal's structure and ground state.", "The crystal's relaxation moved far from the starting structure."]}, "run_times": {"this_property": ["Our DFT code, r²SCAN single point with density of states (24 atoms, 144 k-points, 672-point k-mesh for the density of states, spin-polarised): 6.6 min on 16 vCPUs (Intel Xeon)."]}}